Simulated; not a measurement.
{"material": "amorphous Al₆₅Si₃₅ oxynitride with 24% N", "family": "silicate, aluminate and oxynitride glasses", "design": {"Al": 65, "Mg": 0, "Sr": 0, "La": 0, "Y": 0, "Sc": 0, "Ta": 0, "Ti": 0, "nitrogen": 24}, "nominal_atomic_percent": {"Al": 26.05, "Si": 14.03, "O": 45.55, "N": 14.38}, "method": "One small cell of this glass, which a learned potential quenched from the melt. r²SCAN in the DFT code relaxed the atoms without spin, in a cell whose volume the potential had set, and HSE06 was run on the result. A gap lies between a cell's highest filled and lowest empty levels at Γ, so tail and defect states count. The formation energy is from the elements' crystals and O₂ and N₂ molecules, with no correction. The quench is many orders of magnitude faster than any real melt's, and the glass has no hydrogen or pores, so a deposited film may be denser or lighter. This composition may crystallise, unmix or lose nitrogen when it is really melted.", "check_against_measurements": "None of these values has been checked against measurements.", "atoms_in_the_cell": {"Al": 21, "N": 11, "O": 37, "Si": 11}, "shows_crystalline_order": false, "formation_energy_ev_per_atom": -2.539, "r2scan_gap_ev": 3.144, "hse06_gap_ev": 4.053, "relaxation": {"converged": true, "steps": 10, "energy_change_ev": -0.18, "largest_force_left_ev_per_angstrom": 0.047}, "structure_from_the_learned_potential": {"cubic_cell_side_angstrom": 9.825, "positions_angstrom": {"Al": [[4.501, 9.799, 4.771], [8.115, 8.376, 7.362], [0.598, 6.148, 8.028], [5.253, 3.259, 6.908], [7.75, 2.024, 1.453], [2.742, 3.736, 4.823], [8.745, 8.373, 2.644], [2.504, 1.306, 5.883], [7.082, 2.127, 4.453], [3.162, 6.975, 4.063], [7.864, 1.618, 7.336], [5.787, 7.507, 3.108], [3.139, 1.82, 2.652], [8.219, 6.829, 9.727], [0.253, 1.681, 3.597], [0.134, 3.537, 6.256], [5.364, 0.122, 7.528], [7.344, 9.421, 5.04], [0.94, 1.657, 0.489], [9.243, 9.513, 9.635], [5.803, 7.593, 9.796]], "N": [[5.736, 5.626, 3.437], [1.174, 0.26, 9.244], [1.206, 2.575, 5.068], [0.381, 5.313, 6.439], [5.805, 4.553, 8.172], [1.527, 7.544, 4.753], [7.01, 7.207, 8.326], [1.233, 0.019, 6.355], [7.582, 3.46, 0.324], [0.01, 7.899, 8.102], [8.491, 8.284, 0.887]], "O": [[3.619, 2.938, 6.197], [8.796, 8.454, 5.671], [8.205, 4.609, 4.164], [9.111, 1.12, 0.916], [6.455, 9.0, 6.496], [6.735, 6.016, 0.638], [6.758, 5.967, 5.954], [4.998, 4.195, 1.12], [8.055, 1.206, 5.594], [5.992, 0.754, 4.312], [0.95, 4.982, 3.879], [2.922, 5.485, 5.161], [8.175, 0.161, 8.239], [5.455, 8.404, 1.588], [2.766, 8.289, 7.97], [6.062, 1.783, 7.486], [9.489, 4.449, 1.783], [1.431, 1.9, 2.23], [3.418, 6.115, 2.546], [3.672, 3.513, 3.226], [3.823, 0.829, 1.421], [0.637, 3.208, 9.608], [6.207, 3.502, 5.244], [8.783, 3.039, 7.357], [8.323, 2.154, 3.181], [9.271, 5.491, 9.246], [7.226, 8.397, 3.599], [4.286, 6.841, 9.637], [3.167, 0.935, 4.163], [4.47, 8.15, 4.158], [9.202, 6.786, 3.068], [0.015, 9.64, 3.71], [4.011, 0.317, 6.435], [6.343, 1.096, 1.47], [5.307, 9.446, 9.239], [4.554, 6.695, 7.101], [2.237, 5.782, 8.432]], "Si": [[6.045, 6.096, 7.427], [9.35, 5.233, 3.149], [5.191, 0.132, 1.004], [1.267, 5.942, 5.211], [9.186, 4.054, 0.225], [3.42, 6.844, 8.306], [4.467, 4.883, 2.511], [6.704, 5.015, 4.665], [6.24, 4.5, 0.053], [0.523, 8.853, 5.177], [1.329, 9.077, 7.928]]}}, "structure_relaxed_by_dft": {"cubic_cell_side_angstrom": 9.825, "positions_angstrom": {"Al": [[4.489, 9.751, 4.815], [8.137, 8.347, 7.353], [0.72, 6.111, 8.116], [5.287, 3.284, 6.921], [7.708, 2.067, 1.483], [2.785, 3.709, 4.839], [8.664, 8.353, 2.512], [2.489, 1.258, 5.904], [7.041, 2.069, 4.47], [3.109, 6.937, 4.002], [7.882, 1.602, 7.287], [5.735, 7.512, 3.099], [3.11, 1.789, 2.663], [8.337, 6.854, 9.613], [0.207, 1.686, 3.64], [0.184, 3.539, 6.311], [5.388, 0.127, 7.537], [7.357, 9.362, 5.029], [0.899, 1.616, 0.549], [9.132, 9.567, 9.652], [6.037, 7.697, 0.052]], "N": [[5.643, 5.64, 3.4], [1.075, 0.21, 9.323], [1.229, 2.566, 5.101], [0.485, 5.286, 6.526], [5.817, 4.582, 8.165], [1.504, 7.525, 4.766], [7.049, 7.19, 8.28], [1.217, 9.799, 6.413], [7.592, 3.454, 0.304], [9.821, 7.832, 8.191], [8.137, 8.366, 0.778]], "O": [[3.665, 2.932, 6.197], [8.806, 8.398, 5.676], [8.171, 4.862, 4.048], [9.059, 1.107, 1.016], [6.451, 8.997, 6.484], [6.86, 6.0, 0.626], [6.681, 5.963, 5.915], [4.993, 4.225, 1.076], [8.074, 1.153, 5.556], [5.982, 0.678, 4.309], [0.882, 4.997, 3.929], [2.916, 5.467, 5.121], [8.177, 0.154, 8.192], [5.412, 8.478, 1.642], [2.766, 8.316, 8.102], [6.084, 1.787, 7.427], [9.531, 4.308, 1.816], [1.397, 1.886, 2.279], [3.322, 6.085, 2.47], [3.659, 3.493, 3.207], [3.758, 0.858, 1.371], [0.619, 3.126, 9.572], [6.234, 3.514, 5.172], [8.747, 3.045, 7.293], [8.282, 2.22, 3.221], [9.367, 5.461, 9.314], [7.247, 8.288, 3.602], [4.494, 6.923, 9.644], [3.165, 0.901, 4.183], [4.421, 8.114, 4.162], [9.398, 6.823, 2.669], [9.82, 9.645, 3.736], [4.004, 0.303, 6.467], [6.266, 1.186, 1.549], [5.39, 9.525, 9.266], [4.529, 6.737, 7.11], [2.353, 5.81, 8.559]], "Si": [[6.021, 6.132, 7.415], [9.392, 5.296, 3.049], [5.166, 0.182, 1.018], [1.271, 5.925, 5.241], [9.213, 4.016, 0.241], [3.504, 6.904, 8.403], [4.406, 4.884, 2.448], [6.669, 5.052, 4.6], [6.276, 4.539, 0.042], [0.517, 8.848, 5.191], [1.306, 9.036, 8.013]]}}, "run_times": ["a learned potential's quench at 7 K/ps in LAMMPS, 4 melts to a run, 4 runs (397 to 402 atoms): 3,487 to 3,598 s each on 4 vCPUs (Intel Xeon).", "a learned potential's quench of 6 small cells in LAMMPS (80 atoms): 215 s on 4 vCPUs (Intel Xeon).", "r²SCAN relaxation, 6 runs (80 to 82 atoms): 14 to 63 s each on 16 vCPUs (AMD EPYC, Intel Xeon).", "r²SCAN single point, 6 runs (80 to 82 atoms): 5 to 13 s each on 16 vCPUs (AMD EPYC).", "HSE06 single point, 6 runs (80 to 82 atoms): 12 to 33 s each on 16 vCPUs (AMD EPYC)."]}